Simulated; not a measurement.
{"formula": "Ag6(BO4)(SO4)", "space_group": "I4_1/amd", "property": "Bader charges", "method": {"name": "r²SCAN, with Bader's analysis of the density", "program": "our DFT code", "known_error": "In our tests on over 100 crystals, our DFT code's and VASP's mean charges of an element differed by 0.01 e in the median, and by about 0.3 e at most, in perchlorates, where our DFT code's match a calculation with all the electrons."}, "notes": ["Sites are numbered by element in the order of the structure's list, and are given only where an element's atoms differ by 0.05 e or more.", "A Bader charge is not an oxidation state: in a salt it's usually smaller, and in an alloy it also counts how the atoms share the space.", "Our own script averages the atoms' charges, and gives any maximum of the density on a bond between two like atoms of a non-metal or metalloid to those atoms.", "Electrons between the atoms, as in an electride, count as an atom's unless the density has a maximum there."], "caution": "The crystal's structure or ground state is in some doubt; see the notes after the results.", "values": {"mean_charges_e": {"Ag": 0.67, "B": 2.41, "S": 4.06, "O": -1.31}, "charges_of_unlike_sites_e": {"Ag1": 0.61, "Ag2": 0.71, "O1": -1.24, "O2": -1.39}, "mean_basin_volumes_Å3": {"Ag": 16.8, "B": 1.2, "S": 3.4, "O": 12.0}}, "structure": {"origin_choice": 2, "cell": {"a": 6.911, "c": 16.885}, "sites": [["Ag", "8e", 0, 0.25, 0.1143], ["Ag", "16f", 0.1954, 0, 0], ["B", "4a", 0, 0.75, 0.125], ["S", "4b", 0, 0.25, 0.375], ["O", "16h", 0, 0.0717, 0.8255], ["O", "16h", 0, 0.0752, 0.4258]], "relaxed_in": "r²SCAN", "starting_structure": "a guess, made by putting other elements into another crystal's structure, and relaxing or resizing it with learned potentials"}, "ground_state": {"method": "r²SCAN", "program": "our DFT code", "energy_above_hull_meV_per_atom": 0, "magnetic_order": "none"}, "notes_on_the_results": {"notes": ["The remaining notes are on the crystal's structure and ground state.", "By the formula's charges, there are holes on its Ag or its anions, which r²SCAN may spread too far. So the real crystal may have moments or a gap, as most other salts with such holes do in our calculations."]}, "run_times": {"this_property": ["Our DFT code, r²SCAN single point with Bader charges (32 atoms, 200 k-points): 16 s on 16 vCPUs (AMD EPYC)."]}}